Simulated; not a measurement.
{"formula": "Na2Au3Si2", "space_group": "C2/m", "property": "Bader charges", "method": {"name": "r²SCAN, with Bader's analysis of the density", "program": "our DFT code", "known_error": "In our tests on over 100 crystals, our DFT code's and VASP's mean charges of an element differed by 0.01 e in the median, and by about 0.3 e at most, in perchlorates, where our DFT code's match a calculation with all the electrons."}, "notes": ["A Bader charge is not an oxidation state: in a salt it's usually smaller, and in an alloy it also counts how the atoms share the space.", "Our own script averages the atoms' charges, and gives any maximum of the density on a bond between two like atoms of a non-metal or metalloid to those atoms.", "Electrons between the atoms, as in an electride, count as an atom's unless the density has a maximum there.", "The values leave out spin–orbit coupling."], "structure": {"cell": {"a": 10.827, "b": 4.367, "c": 6.286, "beta": 114.13}, "sites": [["Na", "4i", 0.371, 0, 0.67], ["Au", "2a", 0, 0, 0], ["Au", "4i", 0.3062, 0, 0.1625], ["Si", "4i", 0.0882, 0, 0.6961]], "relaxed_in": "r²SCAN", "starting_structure": "a guess, made by putting other elements into another crystal's structure, and relaxing or resizing it with learned potentials"}, "values": {"mean_charges_e": {"Na": 0.83, "Au": -0.82, "Si": 0.4}, "mean_basin_volumes_Å3": {"Na": 9.0, "Au": 27.2, "Si": 18.0}}, "ground_state": {"method": "r²SCAN", "program": "our DFT code", "energy_above_hull_meV_per_atom": 2, "magnetic_order": "none"}, "run_times": {"this_property": ["Our DFT code, r²SCAN single point with Bader charges (7 atoms, 672 k-points): 12 s on 16 vCPUs (Intel Xeon)."]}}